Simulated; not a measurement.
{"formula": "Ti2Mo2Ni", "space_group": "I4/mmm", "property": "orbital make-up of the electronic states", "method": {"name": "r²SCAN, with Löwdin's projections of the states", "program": "our DFT code", "known_error": "In our tests on 61 crystals, our DFT code and VASP agreed within 0.05 eV on a centre and 1 point on a share nine times in ten, but another choice of orbitals often changes a share by 10 to 60% of itself, and typically moves a centre by 0.1 eV, or by 0.3 for an early metal's d and 0.7 for a metal's p."}, "notes": ["Our DFT code projects the states on free atoms' orbitals, made orthogonal by Löwdin's method, and our own script averages over energy, so counts and shares are approximate.", "A shell's centre is the mean energy of the middle 80% of its filled states, over all its element's atoms, and its marks are the means around their 10% and 90% points. Its count includes its share of the bonds, so a formally empty shell has one too.", "Energies are from the Fermi level, and states are counted down to −12 eV, or −17 for Ti 3d and Mo 4d. A shell may have gaps between its marks, so its centre is a mean and needn't be a level. Weight in a distant band can pull a mark far out, and the centre too.", "Densities of states are of both spins, and are converged to about 5%, except beside narrow peaks and in dips. Those at the Fermi level are averaged over about 0.1 eV, so beside a steep edge they take in its tail.", "The rest of the states lies in shells that aren't named, such as most elements' outer s, or in no orbital, as between the atoms. Most metals' empty p shells aren't projected on, so their neighbours' counts and shares take in part of that weight."], "values": {"filled_shells": {"Ti 3d": {"electrons_per_atom": 2.8, "centre_eV": -2.11, "lower_mark_eV": -3.9, "upper_mark_eV": -0.5}, "Mo 4d": {"electrons_per_atom": 5.3, "centre_eV": -2.49, "lower_mark_eV": -4.2, "upper_mark_eV": -0.9}, "Ni 3d": {"electrons_per_atom": 8.8, "centre_eV": -2.51, "lower_mark_eV": -3.4, "upper_mark_eV": -1.3}}, "states_at_the_fermi_level_per_eV_per_atom": 0.51, "mean_states_per_eV_per_atom_in_ranges_from_the_fermi_level": {"−1.5 to 0 eV": 0.85, "−0.3 to 0 eV": 0.47, "0 to 0.3 eV": 0.8, "0 to 1.5 eV": 1.03}, "shares_at_the_fermi_level_percent": {"Ti 3d": 47, "Mo 4d": 19, "Ni 3d": 16, "the rest": 18}, "states_at_the_fermi_level_per_eV_per_atom_of_its_element": {"Ti 3d": 0.6, "Mo 4d": 0.24, "Ni 3d": 0.41}}, "structure": {"cell": {"a": 3.111, "c": 15.265}, "sites": [["Ti", "4e", 0, 0, 0.405], ["Mo", "4e", 0, 0, 0.2005], ["Ni", "2a", 0, 0, 0]], "relaxed_in": "r²SCAN", "starting_structure": "a guess, made by putting other elements into another crystal's structure, and relaxing or resizing it with learned potentials"}, "ground_state": {"method": "r²SCAN", "program": "our DFT code", "energy_above_hull_meV_per_atom": 0, "magnetic_order": "none"}, "notes_on_the_results": {"notes": ["Within 1.5 eV of the Fermi level the density of states, per eV and atom and averaged over about 0.1 eV, is highest (1.43) at +0.95 eV. Within 1.5 eV of the Fermi level it is lowest (0.45) at −0.15 eV."]}, "run_times": {"this_property": ["Our DFT code, r²SCAN single point with density of states (5 atoms, 12×12×12 k-mesh, 21×21×21 k-mesh for the density of states): 15 s on 16 vCPUs (AMD EPYC)."]}}